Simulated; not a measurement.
{"material": "P4/mbm Nb₃Si₂(111) on Pnma CuSbS₂(100)", "family": "metals on semiconductors and insulators", "design": {"substrate": "CuSbS2", "film": "Nb3Si2", "fit": 1}, "method": "One abrupt interface between two stoichiometric slabs in vacuum, at 0 K, with the film strained to the substrate. Indices are on the axes of each space group's standard setting. Each crystal was relaxed beforehand in r²SCAN+rVV10 in VASP. The learned potential PET-MAD ranked its faces and endings, and with D3 chose the arrangement, and but for magnetic metals and some other magnets set the film's thinning and inner displacements and each slab's far face, which DFT holds as they are. r²SCAN+rVV10 in our DFT code (PAW, 480 eV, dipole correction) relaxed up to 6 Å on each side of the interface, and the same atoms of each slab alone, for up to three pairs of endings. The values are those of the pair with the highest work of separation less the cost of its two cuts, which is the potential's less what the bare slabs gain in DFT. Band edges are those of the unstrained bulk crystals in HSE06, plus any spin–orbit shift from r²SCAN in VASP, lined up by the atoms' potentials in each slab's middle, and followed to the interface along any field there.", "check_against_measurements": {"summary": "The barriers were compared with published measurements on 249 pairs, whatever face was measured and with a pair's two barriers related by its measured gap, and were 0.45 eV off for electrons and 0.53 for holes (root mean square), with the largest misses on wide gaps. Their differences between two substrates under one metal beat predicting none, though for electrons only narrowly without the gaps of over 5 eV, but those between two metals on one substrate didn't: they were 0.44 eV off against 0.38, though 70% of those measured at 0.2 eV or more had the right sign. The works were compared with those of 62 pairs, mostly from liquid drops on ceramics or glass and then raised by 28% (the median by which the solid metals' calculated surface energies exceed their liquids' measured surface tensions), and were 0.76 J/m² too high on average, most of all on nitrides, SiC and diamond, and their differences were worse than predicting none (1.04 against 0.54 J/m²). The dipole is unchecked. Where two metals' barriers were calculated to differ by 0.65 eV or more, the measured difference was typically a third of that, so a ranking of metals is the calculation's, and may not hold in real contacts. The 25 electron barriers that were calculated at 0.6 eV or less, with 1.5 eV or more for holes, were 0.5 eV too low on average. About a fifth of the library was added after this comparison: most of its magnets, ordered alloys and semimetals, every crystal of over 24 atoms, and those with Pr, Nd or a noble gas. Eleven electron barriers with those metals, seven of them Cr's, were then 0.77 eV off, or 0.43 without Cr on BN, which was 2.2 eV too low. Three more were stopped unfinished.", "properties": {"electron barrier": {"bar": "missed, with an error in a change of substrate of 0.63 eV, against a bar of 0.40 and 1.31 for predicting no change", "least_change_taken_as_resolved": "0.65 eV"}, "hole barrier": {"bar": "missed, with an error in a change of substrate of 0.80 eV, against a bar of 0.40 and 1.71 for predicting no change", "least_change_taken_as_resolved": "0.8 eV"}}, "failed": {"a barrier's change between two metals on one substrate": "an error of 0.44 eV, against a bar of 0.40 and 0.38 for predicting no change", "work of separation": "an error in a change of 1.04 J/m², against a bar of 0.45 and 0.54 for predicting no change"}}, "known_limit": "Against measurements of liquid metals on crystals with a gap, this method's works of separation did worse than predicting no change. They are those of ideal, clean faces, and can be many times the measured ones, above all on diamond, SiC and nitrides.", "warnings": ["Nothing tests how far the two crystals would react in time, or whether this interface could be grown. Other faces, endings or oxygen contents can give very different values."], "caution": "Some of these results are doubtful; see the notes after them.", "substrate": {"formula": "CuSbS2", "space_group": "Pnma", "lattice_lengths_A": [6.042, 3.769, 14.415], "face": "(100)", "cells_in_the_ending": 1, "outer_planes_before_relaxing": "S₂, Cu₂Sb₂ at 0.8 Å, S₂ at 1.5 Å", "on_the_relaxed_bare_face": "each element's outermost atom lies at a depth of 0.0 Å for S, 0.4 Å for Sb and 1.1 Å for Cu", "hse06_gap_eV": 1.64, "r2scan_rvv10_gap_without_spin_orbit_coupling_eV": 1.0, "spin_orbit_coupling_included": true, "bare_ionisation_energy_eV": 5.53, "bare_electron_affinity_eV": 3.89}, "film": {"formula": "Nb3Si2", "space_group": "P4/mbm", "lattice_lengths_A": [6.72, 6.72, 3.497], "face": "(111)", "cells_in_the_ending": 1, "outer_planes_before_relaxing": "NbSi, Nb₄ at 1.0 Å, NbSi at 1.8 Å, Si₂ at 2.4 Å", "on_the_relaxed_bare_face": "each element's outermost atom lies at a depth of 0.0 Å for Si and 0.1 Å for Nb", "note": "The lattice lengths are the unstrained crystal's, and the bare levels the strained film's.", "bare_work_function_eV": 4.11}, "fit": "2 cells of Nb₃Si₂(111) on 2 of CuSbS₂(100), with [01-1] along [010], in 108.7 Å² and 228 atoms; the film is strained by +0.6% and −3.7% in the plane and +1.3% along its normal", "values": {"electron_barrier_eV": 1.02, "hole_barrier_eV": 0.62, "work_of_separation_J_per_m2": 2.48, "shortest_distance_across_A": 2.19, "interface_dipole_eV": -0.8}, "standard_errors": {"electron_barrier_eV": 0.2, "hole_barrier_eV": 0.2, "interface_dipole_eV": 0.2}, "definitions": {"electron_barrier_eV": "The substrate's conduction edge less the Fermi level.", "hole_barrier_eV": "The Fermi level less the substrate's valence edge.", "work_of_separation_J_per_m2": "The energy to part the interface into two relaxed slabs, with the film still strained.", "shortest_distance_across_A": "The shortest distance between an atom of the substrate and one of the film.", "interface_dipole_eV": "How far joining raises the film's levels against the substrate's, from where a common vacuum level puts them.", "standard_errors": "Rough allowances for tied endings, a field in a slab, charge in r²SCAN's bands or a semimetal's gap on the k-mesh. They aren't statistical, and leave out the method's own error."}, "search": ["the learned potential PET-MAD, with D3's dispersion, relaxed 48 placings of 3 pairs of endings, and has a work of separation of 2.76 J/m² for this one", "CuSbS₂ ends, before relaxing and in one cell of its face, in S₂, Cu₂Sb₂ at 0.8 Å, S₂ at 1.5 Å", "Nb₃Si₂ ends, before relaxing and in one cell of its face, in NbSi, Nb₄ at 1.0 Å, NbSi at 1.8 Å, Si₂ at 2.4 Å"], "other_endings": ["in the same DFT with Nb₃Si₂ ending in Si, Nb₄ at 0.7 Å, NbSi at 1.5 Å, Si₂ at 2.1 Å, which ranks 0.25 J/m² behind: electron barrier 1.01 eV, hole barrier 0.63 eV, dipole −0.58 eV and work of separation 2.25 J/m², with a bare work function of 4.32 eV for Nb₃Si₂ and Si–S nearest across (its joined cell's furthest atom, of Cu, moved 2.45 Å; less sure, for states deep in a bare slab's gap, a rearranged joined cell and the start of a reaction or of mixing)", "in the same DFT with Nb₃Si₂ ending in Si₂, NbSi at 0.6 Å, Nb₄ at 1.4 Å, NbSi at 2.2 Å, which ranks 0.90 J/m² behind: electron barrier 0.97 eV, hole barrier 0.67 eV, dipole −0.08 eV and work of separation 1.58 J/m², with a bare work function of 4.78 eV for Nb₃Si₂ and Si–S nearest across (its joined cell's furthest atom, of Sb, moved 1.95 Å; less sure, for states deep in a bare slab's gap, a rearranged joined cell and the start of a reaction or of mixing)"], "bonding": "shortest distance across 2.19 Å (Si–S, the film's atom first); contacts within 1.17 times their covalent radii and 0.7 Å of both atoms' shortest: Si–S 0.9 per nm² at 2.19 Å, Si–Cu 1.8 per nm² at 2.32–2.40 Å, Nb–S 10.1 per nm² at 2.42–2.74 Å, Nb–Sb 9.2 per nm² at 2.76–3.26 Å, Nb–Cu 4.6 per nm² at 2.78–2.98 Å", "structure": {"cell_A": [[-7.538, 0.0, 0.0], [-3.769, -14.415, 0.0], [0.0, 0.0, 51.2]], "symbols": "S S Sb Cu Cu Sb S S S S Sb Cu Cu Sb S S S S Sb Cu Cu Sb S S S S Sb Cu Cu Sb S S S S Sb Cu Cu Sb S S S S Sb Cu Cu Sb S S S S Sb Cu Cu Sb S S S S Sb Cu Cu Sb S S S S Sb Cu Cu Sb S S S S Sb Cu Cu Sb S S S S Sb Cu Cu Sb S S S S Sb Cu Cu Sb S S S S Sb Cu Cu Sb S S S S Sb Cu Cu Sb S S S S Sb Cu Cu Sb S S S S Sb Cu Cu Sb S S Si Si Nb Si Nb Nb Nb Nb Si Nb Si Si Nb Si Nb Nb Nb Nb Si Nb Si Si Nb Si Nb Nb Nb Nb Si Nb Si Si Nb Si Nb Nb Nb Nb Si Nb Si Si Nb Si Nb Nb Nb Nb Si Nb Si Si Nb Si Nb Nb Nb Nb Si Nb Si Si Nb Si Nb Nb Nb Nb Si Nb Si Si Nb Si Nb Nb Nb Nb Si Nb Si Si Nb Si Nb Nb Nb Nb Si Nb Si Si Nb Si Nb Nb Nb Nb Si Nb", "substrate_atoms": 128, "positions_from_the_learned_potential_A": [[-4.71, -1.08, 7.14], [-6.59, -4.42, 6.75], [-4.71, -6.01, 7.4], [-6.6, -2.46, 7.81], [-4.71, -10.08, 8.42], [-6.65, -13.6, 7.05], [-4.73, -12.28, 8.38], [-6.59, -8.84, 8.4], [-4.71, -5.73, 9.83], [-6.6, -2.54, 10.05], [-4.72, -0.88, 10.53], [-6.59, -4.74, 10.68], [-4.71, -11.92, 10.65], [-6.6, -8.15, 10.74], [-4.71, -9.79, 11.44], [-6.59, -12.99, 11.43], [-4.71, -1.4, 12.93], [-6.6, -4.64, 12.94], [-4.71, -6.29, 13.55], [-6.6, -2.48, 13.69], [-4.71, -9.69, 13.7], [-6.6, -13.5, 13.83], [-4.71, -11.84, 14.44], [-6.6, -8.61, 14.45], [-4.71, -5.81, 15.96], [-6.6, -2.57, 15.96], [-4.71, -0.92, 16.57], [-6.6, -4.72, 16.71], [-4.71, -11.93, 16.72], [-6.6, -8.12, 16.85], [-4.71, -9.78, 17.47], [-6.6, -13.01, 17.47], [-4.71, -1.4, 18.98], [-6.6, -4.64, 18.98], [-4.71, -6.29, 19.59], [-6.6, -2.48, 19.73], [-4.71, -9.69, 19.74], [-6.6, -13.5, 19.88], [-4.71, -11.84, 20.49], [-6.6, -8.61, 20.49], [-4.71, -5.81, 22.0], [-6.6, -2.57, 22.0], [-4.71, -0.92, 22.62], [-6.6, -4.72, 22.75], [-4.71, -11.93, 22.76], [-6.6, -8.12, 22.9], [-4.71, -9.78, 23.51], [-6.6, -13.01, 23.51], [-4.67, -1.36, 25.05], [-6.72, -4.65, 24.98], [-4.94, -6.29, 25.48], [-6.53, -2.53, 25.67], [-4.62, -9.49, 25.77], [-6.53, -13.43, 25.94], [-4.78, -11.68, 26.62], [-6.64, -8.48, 26.46], [-4.75, -5.7, 27.88], [-6.53, -2.47, 27.91], [-4.52, -1.3, 29.0], [-5.45, -3.95, 29.2], [-5.87, -10.01, 27.98], [-7.02, -6.35, 29.24], [-5.09, -8.64, 29.78], [-6.86, -13.28, 29.55], [-0.94, -1.08, 7.14], [-2.82, -4.42, 6.75], [-8.48, -6.01, 7.4], [-2.83, -2.46, 7.81], [-8.48, -10.08, 8.42], [-10.42, -13.6, 7.05], [-8.5, -12.28, 8.38], [-2.82, -8.84, 8.4], [-8.48, -5.73, 9.83], [-2.83, -2.54, 10.05], [-0.95, -0.88, 10.53], [-2.82, -4.74, 10.68], [-8.48, -11.92, 10.65], [-2.83, -8.15, 10.74], [-8.48, -9.79, 11.44], [-10.36, -12.99, 11.43], [-0.94, -1.4, 12.93], [-2.83, -4.64, 12.94], [-8.48, -6.29, 13.55], [-2.83, -2.48, 13.69], [-8.48, -9.69, 13.7], [-10.36, -13.5, 13.83], [-8.48, -11.84, 14.44], [-2.83, -8.61, 14.45], [-8.48, -5.81, 15.96], [-2.83, -2.57, 15.96], [-0.94, -0.92, 16.57], [-2.83, -4.72, 16.71], [-8.48, -11.93, 16.72], [-2.83, -8.12, 16.85], [-8.48, -9.78, 17.47], [-10.36, -13.01, 17.47], [-0.94, -1.4, 18.98], [-2.83, -4.64, 18.98], [-8.48, -6.29, 19.59], [-2.83, -2.48, 19.73], [-8.48, -9.69, 19.74], [-10.36, -13.5, 19.88], [-8.48, -11.84, 20.49], [-2.83, -8.61, 20.49], [-8.48, -5.81, 22.0], [-2.83, -2.57, 22.0], [-0.94, -0.92, 22.62], [-2.83, -4.72, 22.75], [-8.48, -11.93, 22.76], [-2.83, -8.12, 22.9], [-8.48, -9.78, 23.51], [-10.36, -13.01, 23.51], [-0.93, -1.43, 25.02], [-2.95, -4.69, 24.99], [-8.8, -6.56, 25.64], [-2.8, -2.57, 25.78], [-8.53, -9.58, 25.79], [-10.42, -13.46, 25.94], [-8.5, -11.81, 26.31], [-2.76, -8.43, 26.61], [-8.65, -5.21, 27.73], [-2.67, -2.57, 28.08], [-7.84, -1.23, 30.04], [-2.84, -5.81, 29.07], [-8.38, -12.04, 28.47], [-9.63, -8.38, 29.85], [-7.66, -10.16, 29.51], [-10.26, -12.28, 29.62], [-5.77, -1.94, 44.44], [-7.19, -0.14, 44.45], [-8.44, -14.06, 43.8], [-6.3, -12.42, 43.82], [-1.87, -0.36, 43.02], [-8.45, -11.21, 43.01], [-5.76, -9.99, 42.93], [-3.8, -12.53, 42.93], [-3.15, -10.02, 42.54], [-6.75, -1.24, 41.96], [-4.09, -0.67, 41.55], [-9.31, -13.25, 41.55], [-6.71, -12.73, 41.13], [-4.63, -11.15, 40.88], [-4.0, -13.55, 40.17], [-6.82, -9.94, 40.17], [-2.11, -1.51, 40.17], [-9.63, -11.16, 40.16], [-7.1, -1.51, 39.43], [-8.8, -14.34, 39.17], [-6.2, -13.82, 38.74], [-7.62, -11.97, 38.74], [-5.03, -11.45, 38.3], [-2.96, -9.88, 38.01], [-9.85, -12.26, 37.31], [-3.26, -1.45, 37.32], [-0.45, -0.21, 37.32], [-7.95, -9.89, 37.31], [-5.44, -0.22, 36.62], [-7.14, -13.07, 36.33], [-4.52, -12.53, 35.89], [-5.96, -10.71, 35.9], [-3.34, -10.19, 35.47], [-6.95, -1.39, 35.22], [-8.15, -10.96, 34.43], [-1.58, -0.18, 34.46], [-10.06, -13.35, 34.48], [-4.39, -1.37, 34.47], [-7.52, -13.32, 33.71], [-5.43, -11.78, 33.52], [-10.31, -11.28, 33.03], [-2.45, -2.22, 33.01], [-7.3, -1.67, 32.74], [-5.21, -0.07, 32.23], [-4.72, -2.51, 31.59], [-3.63, -13.35, 31.62], [-8.33, -11.96, 31.36], [-2.61, -0.07, 31.7], [-5.68, -12.05, 30.89], [-3.74, -10.43, 30.81], [-7.65, -9.15, 44.44], [-9.08, -7.34, 44.45], [-6.56, -6.85, 43.8], [-4.42, -5.22, 43.82], [-3.76, -7.57, 43.02], [-6.56, -4.0, 43.01], [-3.88, -2.78, 42.93], [-1.91, -5.32, 42.93], [-1.26, -2.81, 42.54], [-8.63, -8.45, 41.96], [-5.97, -7.88, 41.55], [-7.43, -6.05, 41.55], [-4.82, -5.52, 41.13], [-2.74, -3.94, 40.88], [-2.11, -6.34, 40.17], [-4.93, -2.73, 40.17], [-3.99, -8.71, 40.17], [-7.74, -3.95, 40.16], [-8.98, -8.72, 39.43], [-6.92, -7.13, 39.17], [-4.32, -6.61, 38.74], [-5.74, -4.76, 38.74], [-3.15, -4.24, 38.3], [-1.08, -2.67, 38.01], [-7.97, -5.05, 37.31], [-5.14, -8.66, 37.32], [-2.34, -7.42, 37.32], [-6.06, -2.68, 37.31], [-7.32, -7.43, 36.62], [-5.25, -5.86, 36.33], [-2.65, -5.31, 35.89], [-4.09, -3.49, 35.88], [-1.49, -2.97, 35.43], [-8.83, -8.59, 35.19], [-6.32, -3.77, 34.46], [-3.46, -7.37, 34.49], [-8.2, -6.12, 34.46], [-6.27, -8.6, 34.49], [-5.65, -6.15, 33.77], [-3.58, -4.56, 33.47], [-8.54, -4.03, 32.93], [-4.27, -9.44, 33.12], [-9.22, -8.86, 32.7], [-7.15, -7.32, 32.27], [-6.45, -9.7, 31.6], [-1.83, -6.12, 31.58], [-6.51, -4.88, 31.68], [-4.49, -7.31, 31.76], [-4.08, -4.93, 30.86], [-2.17, -3.19, 30.56]], "relaxed_positions_A": [[-4.71, -1.08, 7.14], [-6.59, -4.42, 6.75], [-4.71, -6.01, 7.4], [-6.6, -2.46, 7.81], [-4.71, -10.08, 8.42], [-6.65, -13.6, 7.05], [-4.73, -12.28, 8.38], [-6.59, -8.84, 8.4], [-4.71, -5.73, 9.83], [-6.6, -2.54, 10.05], [-4.72, -0.88, 10.53], [-6.59, -4.74, 10.68], [-4.71, -11.92, 10.65], [-6.6, -8.15, 10.74], [-4.71, -9.79, 11.44], [-6.59, -12.99, 11.43], [-4.71, -1.4, 12.93], [-6.6, -4.64, 12.94], [-4.71, -6.29, 13.55], [-6.6, -2.48, 13.69], [-4.71, -9.69, 13.7], [-6.6, -13.5, 13.83], [-4.71, -11.84, 14.44], [-6.6, -8.61, 14.45], [-4.71, -5.81, 15.96], [-6.6, -2.57, 15.96], [-4.71, -0.92, 16.57], [-6.6, -4.72, 16.71], [-4.71, -11.93, 16.72], [-6.6, -8.12, 16.85], [-4.71, -9.78, 17.47], [-6.6, -13.01, 17.47], [-4.71, -1.4, 18.98], [-6.6, -4.64, 18.98], [-4.71, -6.29, 19.59], [-6.6, -2.48, 19.73], [-4.71, -9.69, 19.74], [-6.6, -13.5, 19.88], [-4.71, -11.84, 20.49], [-6.6, -8.61, 20.49], [-4.71, -5.81, 22.0], [-6.6, -2.57, 22.0], [-4.71, -0.92, 22.62], [-6.6, -4.72, 22.75], [-4.71, -11.93, 22.76], [-6.6, -8.12, 22.9], [-4.71, -9.78, 23.51], [-6.6, -13.01, 23.51], [-4.68, -1.38, 25.05], [-6.72, -4.66, 24.98], [-4.93, -6.28, 25.55], [-6.57, -2.53, 25.7], [-4.64, -9.56, 25.78], [-6.54, -13.41, 25.94], [-4.79, -11.68, 26.68], [-6.63, -8.46, 26.5], [-4.8, -5.64, 27.92], [-6.53, -2.45, 27.92], [-4.48, -1.35, 28.98], [-5.57, -3.93, 29.31], [-5.87, -9.99, 28.0], [-7.08, -6.39, 29.31], [-5.01, -8.66, 29.79], [-6.92, -13.28, 29.58], [-0.94, -1.08, 7.14], [-2.82, -4.42, 6.75], [-8.48, -6.01, 7.4], [-2.83, -2.46, 7.81], [-8.48, -10.08, 8.42], [-10.42, -13.6, 7.05], [-8.5, -12.28, 8.38], [-2.82, -8.84, 8.4], [-8.48, -5.73, 9.83], [-2.83, -2.54, 10.05], [-0.95, -0.88, 10.53], [-2.82, -4.74, 10.68], [-8.48, -11.92, 10.65], [-2.83, -8.15, 10.74], [-8.48, -9.79, 11.44], [-10.36, -12.99, 11.43], [-0.94, -1.4, 12.93], [-2.83, -4.64, 12.94], [-8.48, -6.29, 13.55], [-2.83, -2.48, 13.69], [-8.48, -9.69, 13.7], [-10.36, -13.5, 13.83], [-8.48, -11.84, 14.44], [-2.83, -8.61, 14.45], [-8.48, -5.81, 15.96], [-2.83, -2.57, 15.96], [-0.94, -0.92, 16.57], [-2.83, -4.72, 16.71], [-8.48, -11.93, 16.72], [-2.83, -8.12, 16.85], [-8.48, -9.78, 17.47], [-10.36, -13.01, 17.47], [-0.94, -1.4, 18.98], [-2.83, -4.64, 18.98], [-8.48, -6.29, 19.59], [-2.83, -2.48, 19.73], [-8.48, -9.69, 19.74], [-10.36, -13.5, 19.88], [-8.48, -11.84, 20.49], [-2.83, -8.61, 20.49], [-8.48, -5.81, 22.0], [-2.83, -2.57, 22.0], [-0.94, -0.92, 22.62], [-2.83, -4.72, 22.75], [-8.48, -11.93, 22.76], [-2.83, -8.12, 22.9], [-8.48, -9.78, 23.51], [-10.36, -13.01, 23.51], [-0.95, -1.43, 25.02], [-2.93, -4.7, 25.0], [-8.77, -6.6, 25.65], [-2.81, -2.58, 25.77], [-8.52, -9.58, 25.78], [-10.39, -13.49, 25.92], [-8.51, -11.8, 26.32], [-2.79, -8.44, 26.64], [-8.61, -5.23, 27.74], [-2.56, -2.53, 28.09], [-7.92, -1.18, 30.06], [-2.84, -5.62, 29.05], [-8.38, -11.96, 28.48], [-9.64, -8.37, 29.84], [-7.65, -10.13, 29.54], [-10.27, -12.29, 29.62], [-5.74, -1.93, 44.51], [-7.16, -0.12, 44.51], [-8.41, -14.04, 43.86], [-6.27, -12.41, 43.88], [-1.85, -0.35, 43.08], [-8.42, -11.19, 43.07], [-5.73, -9.98, 42.99], [-3.77, -12.51, 42.99], [-3.12, -10.0, 42.6], [-6.72, -1.23, 42.02], [-4.06, -0.66, 41.61], [-9.28, -13.24, 41.62], [-6.68, -12.71, 41.19], [-4.6, -11.13, 40.94], [-3.97, -13.53, 40.23], [-6.79, -9.92, 40.23], [-2.08, -1.49, 40.23], [-9.6, -11.14, 40.22], [-7.07, -1.49, 39.5], [-8.77, -14.32, 39.23], [-6.18, -13.8, 38.8], [-7.59, -11.95, 38.8], [-5.0, -11.43, 38.36], [-2.93, -9.86, 38.07], [-9.83, -12.25, 37.37], [-3.23, -1.43, 37.38], [-0.42, -0.2, 37.38], [-7.92, -9.88, 37.37], [-5.41, -0.21, 36.68], [-7.11, -13.05, 36.39], [-4.49, -12.53, 35.94], [-5.95, -10.7, 35.95], [-3.33, -10.17, 35.53], [-6.94, -1.38, 35.26], [-8.13, -10.95, 34.48], [-1.57, -0.17, 34.5], [-10.04, -13.34, 34.54], [-4.37, -1.37, 34.54], [-7.51, -13.32, 33.76], [-5.41, -11.77, 33.58], [-10.3, -11.29, 33.09], [-2.46, -2.22, 33.07], [-7.32, -1.7, 32.77], [-5.21, -0.12, 32.3], [-4.71, -2.52, 31.63], [-3.61, -13.36, 31.66], [-8.38, -12.0, 31.4], [-2.6, -0.07, 31.76], [-5.72, -12.08, 30.95], [-3.73, -10.47, 30.86], [-7.63, -9.14, 44.51], [-9.05, -7.33, 44.51], [-6.53, -6.84, 43.86], [-4.39, -5.2, 43.88], [-3.73, -7.56, 43.08], [-6.53, -3.99, 43.07], [-3.85, -2.77, 42.99], [-1.88, -5.31, 42.99], [-1.24, -2.8, 42.6], [-8.6, -8.44, 42.02], [-5.94, -7.87, 41.61], [-7.4, -6.03, 41.62], [-4.79, -5.5, 41.19], [-2.72, -3.92, 40.94], [-2.08, -6.32, 40.23], [-4.9, -2.71, 40.23], [-3.96, -8.7, 40.23], [-7.71, -3.94, 40.22], [-8.96, -8.7, 39.5], [-6.89, -7.12, 39.23], [-4.29, -6.59, 38.8], [-5.71, -4.75, 38.8], [-3.12, -4.22, 38.36], [-1.05, -2.66, 38.07], [-7.94, -5.04, 37.37], [-5.11, -8.64, 37.38], [-2.31, -7.41, 37.38], [-6.04, -2.67, 37.37], [-7.3, -7.42, 36.68], [-5.23, -5.85, 36.39], [-2.63, -5.31, 35.95], [-4.08, -3.48, 35.93], [-1.48, -2.97, 35.51], [-8.81, -8.6, 35.24], [-6.32, -3.76, 34.51], [-3.44, -7.37, 34.53], [-8.21, -6.12, 34.52], [-6.24, -8.6, 34.56], [-5.65, -6.15, 33.85], [-3.59, -4.58, 33.52], [-8.54, -4.06, 33.01], [-4.28, -9.45, 33.17], [-9.23, -8.9, 32.75], [-7.17, -7.33, 32.34], [-6.45, -9.72, 31.62], [-1.84, -6.12, 31.61], [-6.51, -4.89, 31.74], [-4.53, -7.33, 31.82], [-4.09, -4.95, 30.89], [-2.13, -3.23, 30.67]], "largest_force_eV_per_A": 0.077}, "notes_on_the_results": {"warnings": ["Alone, the slab of CuSbS₂ has states deep in its gap, as a face that isn't fully reconstructed does. Its bare levels, the dipole and the work may therefore be far from a real surface's, and so may the line-up where the crystals hardly bond.", "The Fermi level has reached r²SCAN's own valence band, whose carriers hold it back, so the barriers are less sure. The edges are read just behind the relaxed atoms.", "The joined cell has rearranged, moving an atom of Cu in CuSbS₂ by 2.4 Å, and another search could end elsewhere.", "The crystals have begun to react or mix, and the values include that. These atoms have lost at least half of their shortest bonds to their own crystal, and are bonded to the other: 1 S of CuSbS₂ (from Sb to Nb) and 1 S of CuSbS₂ (from Cu to Nb)."]}, "run_times": ["structure search with the learned potential PET-MAD and D3 (228 atoms): 875 s on 16 vCPUs (AMD EPYC).", "r²SCAN+rVV10 potentials and edges of a bulk crystal in our DFT code (16 atoms): 7 s on 16 vCPUs (AMD EPYC).", "HSE06 band edges of a bulk crystal in our DFT code (16 atoms): 11 s on 16 vCPUs (AMD EPYC).", "r²SCAN+rVV10 relaxation of a slab in our DFT code, 7 runs (100 to 228 atoms): 128 to 1,950 s each on 16 vCPUs (Intel Xeon).", "r²SCAN+rVV10 single point of a slab in our DFT code, 3 runs (228 atoms): 377 to 786 s each on 60 vCPUs (Intel Xeon).", "r²SCAN+rVV10 single point of a slab in our DFT code, 4 runs (100 to 128 atoms): 49 to 214 s each on 16 vCPUs (AMD EPYC, Intel Xeon)."]}